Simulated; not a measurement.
{"series": "Adsorption of ClF3 on hydroxylated HfO₂", "what_changes": "its form and face", "about": "These values are gathered from the members' own records, and the series may have further members that aren't given here. A pair of members is compared in the methods that have both. The methods disagree on it if two put it in opposite orders, each by more than any stated margin, and it's otherwise too close to tell if one is within that margin. Signs are counted likewise. A percentage is null where the mean size is within the margin. Agreement between methods doesn't show that they're right.", "quantities": [{"quantity": "adsorption energy, in eV", "methods_and_checks": ["Plane-wave PAW DFT, with one adsorbate in a periodic slab's cell. A learned potential proposed the poses, r²SCAN+rVV10 relaxed the best, and the other functionals took its lowest structure, which they relaxed again on metals and left as it was elsewhere, so another form may be lower in them. Each value is for the lowest structure found in which the adsorbate stays whole, counted from the clean slab and the free adsorbate, and is negative for binding. A member that reacted in every start, or in effect in its lowest structure, is missing. Reactions weren't searched for and no barrier was calculated, so a member with no remark on a lower product may be only metastable too. Members can also differ in their cell, as each one's coverage shows, and unlike surfaces in their slab's thickness and in how fully they're ended."], "members": [{"member": "hydroxylated monoclinic HfO₂(-111), with 2.3 terminal OH and 2.3 bridging OH per nm²", "note": "0.8 per nm²; F bonded to the surface's Hf at 2.09 Å, with 1 Cl–F bond much stretched; the search also met a lower product of a reaction, at -3.25 eV in r²SCAN+rVV10; its class is unchecked against measurements; its own record has a doubt", "r²SCAN+rVV10": -2.11, "rev-vdW-DF2": -1.88, "RPBE-D3": -1.45, "HSE06-D3": -1.71, "ωB97M-V": -1.64}, {"member": "hydroxylated monoclinic HfO₂(001), with 7.6 bridging OH per nm²", "note": "0.9 per nm²; F bonded to the surface's Hf at 2.13 Å, with 1 Cl–F bond much stretched; the search also met a lower product of a reaction, at -2.69 eV in r²SCAN+rVV10; its class is unchecked against measurements; its own record has a doubt", "r²SCAN+rVV10": -1.23, "rev-vdW-DF2": -1.14, "RPBE-D3": -0.93, "HSE06-D3": -0.96, "ωB97M-V": -0.92}, {"member": "amorphous HfO₂ with 6.7 OH per nm²", "note": "0.8 per nm²; F bonded to the surface's Hf at 2.37 Å, hydrogen-bonded, reaching below the outermost atoms; the search also met a lower product of a reaction, at -3.24 eV in r²SCAN+rVV10; its class is unchecked against measurements", "r²SCAN+rVV10": -1.45, "rev-vdW-DF2": -1.37, "RPBE-D3": -1.12, "HSE06-D3": -1.09, "ωB97M-V": -0.91}], "agreement": {"margin": 0.05, "all methods": {"on_each_member's_sign": {"agree": 3, "disagree": 0}, "on_each_pair's_order": {"agree": 2, "disagree": 0, "too_close_to_tell": 1}}, "rev-vdW-DF2 against r²SCAN+rVV10": {"on_each_member's_sign": {"agree": 3, "disagree": 0}, "on_each_pair's_order": {"agree": 3, "disagree": 0}, "mean_difference": 0.133, "mean_absolute_difference_as_percent_of_the_mean_size": 8.4, "mean_absolute_difference_in_changes_between_members_as_percent_of_their_mean_size": 17.0}, "RPBE-D3 against r²SCAN+rVV10": {"on_each_member's_sign": {"agree": 3, "disagree": 0}, "on_each_pair's_order": {"agree": 3, "disagree": 0}, "mean_difference": 0.43, "mean_absolute_difference_as_percent_of_the_mean_size": 26.9, "mean_absolute_difference_in_changes_between_members_as_percent_of_their_mean_size": 40.9}, "HSE06-D3 against r²SCAN+rVV10": {"on_each_member's_sign": {"agree": 3, "disagree": 0}, "on_each_pair's_order": {"agree": 3, "disagree": 0}, "mean_difference": 0.343, "mean_absolute_difference_as_percent_of_the_mean_size": 21.5, "mean_absolute_difference_in_changes_between_members_as_percent_of_their_mean_size": 14.8}, "ωB97M-V against r²SCAN+rVV10": {"on_each_member's_sign": {"agree": 3, "disagree": 0}, "on_each_pair's_order": {"agree": 2, "disagree": 0, "too_close_to_tell": 1}, "mean_difference": 0.44, "mean_absolute_difference_as_percent_of_the_mean_size": 27.6, "mean_absolute_difference_in_changes_between_members_as_percent_of_their_mean_size": 26.1}}}]}